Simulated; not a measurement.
{"formula": "Ni3CoTe8", "space_group": "C2/m", "property": "magnetic ground state among collinear orders", "method": {"name": "r²SCAN+rVV10", "program": "dft", "known_error": "On metals of V to Ni other than oxides and halides in our tests, it told rightly whether a magnet has a net moment or is an antiferromagnet in 82 of 96, made strong magnets' net moments 14% too large on average, and gave moments to 13 of 22 that have no magnetic order. Its competing phases and elements may have used any of our builds. Put on one zero, their energies agreed within 0.13 meV per atom in nine of ten, but about one magnetic run in fifty ended in another state."}, "notes": ["The values leave out spin–orbit coupling."], "values": {"magnetic_order": "none", "kind_of_order_is_decided_in_this_method": true, "net_moment_μB_per_formula_unit": 0.0}, "structure": {"cell": {"a": 10.674, "b": 7.676, "c": 8.502, "beta": 128.54}, "sites": [["Ni", "2a", 0, 0, 0], ["Ni", "4f", 0.25, 0.25, 0.5], ["Co", "2b", 0, 0.5, 0], ["Te", "4i", 0.0476, 0, 0.3341], ["Te", "4i", 0.4539, 0, 0.6692], ["Te", "8j", 0.2031, 0.2533, 0.1622]], "relaxed_in": "r²SCAN+rVV10", "starting_structure": "a guess, made by putting other elements into a known structure and scaling its cell"}, "ground_state": {"method": "r²SCAN+rVV10", "program": "dft", "energy_above_hull_meV_per_atom": 0}, "notes_on_the_results": {"notes": ["No lower state came from starting with parallel or opposed spins. The first, coarse run had moments, which died in the relaxation."]}}